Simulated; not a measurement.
{"material": "P6₃/mmc CuAlO₂(10-10) on Fm-3m AgBr(100)", "family": "junctions of semiconductors and insulators", "design": {"substrate": "AgBr", "film": "CuAlO2 P6_3/mmc", "fit": 1}, "method": "One abrupt interface between two stoichiometric slabs in vacuum, at 0 K, with the film strained to the substrate. Indices are on the axes of each space group's standard setting. Each crystal was relaxed beforehand in r²SCAN+rVV10 in VASP. The learned potential PET-MAD ranked its faces and endings, and with D3 chose the arrangement, and but for magnetic metals and some other magnets set the film's thinning and inner displacements and each slab's far face, which DFT holds as they are. r²SCAN+rVV10 in our DFT code (PAW, 480 eV, dipole correction) relaxed up to 6 Å on each side of the interface, and the same atoms of each slab alone, for up to three pairs of endings. The values are those of the pair with the highest work of separation less the cost of its two cuts, which is the potential's less what the bare slabs gain in DFT. Band edges are those of the unstrained bulk crystals in HSE06, plus any spin–orbit shift from r²SCAN in VASP, lined up by the atoms' potentials in each slab's middle, and followed to the interface along any field there.", "check_against_measurements": {"summary": "The valence offsets were compared with published measurements on 103 pairs, whatever face was measured, and the conduction offsets on 40, many of them derived from measured gaps. They were 0.91 and 0.93 eV off (root mean square). Half of the valence offsets were within 0.38 eV, but 19 missed by over 1 eV, and the worst by 3.9 eV. Sorted afterwards, those with a face that is said to be made neutral by a partly filled plane, or with a warning of a field, did no better than predicting no change, and those with a gap of over 6 eV were about 1.2 eV off. The work and the dipole are unchecked. About a fifth of the library was added after this comparison: most of its magnets, ordered alloys and semimetals, every crystal of over 24 atoms, and those with Pr, Nd or a noble gas.", "properties": {"valence offset": {"bar": "missed, with a mean error in a change of 0.92 eV, against a bar of 0.35 and 1.76 for predicting no change", "least_change_taken_as_resolved": "0.95 eV"}, "conduction offset": {"bar": "missed, with a mean error in a change of 0.70 eV, against a bar of 0.35 and 1.42 for predicting no change", "least_change_taken_as_resolved": "0.95 eV"}}}, "known_limit": "Our DFT code often warns that a k-mesh, which is shifted off Γ, lacks the crystal's symmetry. For 107 bulk crystals with that warning, the HSE06 gaps were within 0.1 eV of VASP's. Its effect on the slabs is untested.", "warnings": ["Nothing tests how far the two crystals would react in time, or whether this interface could be grown. Other faces, endings or oxygen contents can give very different values."], "substrate": {"formula": "AgBr", "space_group": "Fm-3m", "lattice_lengths_A": [5.74, 5.74, 5.74], "face": "(100)", "cells_in_the_ending": 1, "outer_planes_before_relaxing": "AgBr, AgBr at 2.9 Å", "on_the_relaxed_bare_face": "each element's outermost atom lies at a depth of 0.0 Å for Br and 0.4 Å for Ag", "hse06_gap_eV": 1.94, "r2scan_rvv10_gap_without_spin_orbit_coupling_eV": 1.24, "spin_orbit_coupling_included": true, "bare_ionisation_energy_eV": 6.05, "bare_electron_affinity_eV": 4.1}, "film": {"formula": "CuAlO2", "space_group": "P6_3/mmc", "lattice_lengths_A": [2.834, 2.834, 11.297], "face": "(10-10)", "cells_in_the_ending": 1, "outer_planes_before_relaxing": "CuO₂, Al₂ at 0.8 Å, CuO₂ at 1.6 Å, CuO₂ at 2.5 Å", "on_the_relaxed_bare_face": "each element's outermost atom lies at a depth of 0.0 Å for O, 0.0 Å for Cu and 0.8 Å for Al", "note": "The lattice lengths are the unstrained crystal's, and the bare levels the strained film's.", "hse06_gap_eV": 3.5, "r2scan_rvv10_gap_without_spin_orbit_coupling_eV": 2.26, "spin_orbit_coupling_included": true, "bare_ionisation_energy_eV": 6.06, "bare_electron_affinity_eV": 2.56}, "fit": "2 cells of CuAlO₂(10-10) on 4 of AgBr(100), with [1-210] along [001], in 65.9 Å² and 192 atoms; the film is strained by +1.6% and +1.3% in the plane and −0.7% along its normal", "values": {"valence_offset_eV": 0.03, "conduction_offset_eV": 1.59, "work_of_separation_J_per_m2": 0.54, "shortest_distance_across_A": 2.7, "interface_dipole_eV": 0.05, "alignment": "between types I and II, as the two valence edges are nearly level"}, "standard_errors": {}, "definitions": {"valence_offset_eV": "The film's valence edge less the substrate's.", "conduction_offset_eV": "The film's conduction edge less the substrate's.", "work_of_separation_J_per_m2": "The energy to part the interface into two relaxed slabs, with the film still strained.", "shortest_distance_across_A": "The shortest distance between an atom of the substrate and one of the film.", "interface_dipole_eV": "How far joining raises the film's levels against the substrate's, from where a common vacuum level puts them."}, "search": ["the learned potential PET-MAD, with D3's dispersion, relaxed 32 placings, and has a work of separation of 0.50 J/m² for this one", "AgBr ends, before relaxing and in one cell of its face, in AgBr, AgBr at 2.9 Å", "CuAlO₂ ends, before relaxing and in one cell of its face, in CuO₂, Al₂ at 0.8 Å, CuO₂ at 1.6 Å, CuO₂ at 2.5 Å"], "other_endings": [], "bonding": "shortest distance across 2.70 Å (O–Ag, the film's atom first); contacts within 1.17 times their covalent radii and 0.7 Å of both atoms' shortest: Cu–Ag 6.1 per nm² at 2.89–2.92 Å", "structure": {"cell_A": [[4.059, 4.059, 0.0], [-8.117, 8.117, 0.0], [0.0, 0.0, 56.0]], "symbols": "Ag Br Ag Br Ag Br Ag Br Ag Br Ag Br Ag Br Ag Br Ag Br Ag Br Ag Br Ag Br Ag Br Ag Br Ag Br Ag Br Ag Br Ag Br Ag Br Ag Br Ag Br Ag Br Ag Br Ag Br Ag Br Ag Br Ag Br Ag Br Ag Br Ag Br Ag Br Ag Br Cu O O Al Al Cu O O Cu O O Al Al Cu O O Cu O O Al Al Cu O O Cu O O Al Al Cu O O Cu O O Al Al Cu O O Cu O O Al Al Cu O O Cu O O Al Al Cu O O Cu O O Al Al Cu O O Cu O O Al Al Cu O O Cu O O Al Al Cu O O Cu O O Al Al Cu O O Cu O O Al Al Cu O O Cu O O Al Al Cu O O Cu O O Al Al Cu O O Cu O O Al Al Cu O O Cu O O Al Al Cu O O", "substrate_atoms": 64, "positions_from_the_learned_potential_A": [[-2.03, 6.1, 7.66], [-4.06, 4.08, 7.36], [-4.05, 4.07, 10.22], [-2.02, 6.1, 10.44], [-2.03, 6.09, 13.25], [-4.06, 4.06, 13.25], [0.0, 8.12, 16.12], [-2.03, 6.09, 16.12], [-2.03, 6.09, 18.99], [0.0, 8.12, 18.99], [0.0, 8.12, 21.86], [-2.03, 6.09, 21.86], [-1.97, 6.08, 24.56], [-4.12, 4.17, 24.73], [-3.89, 3.98, 27.8], [-2.05, 6.19, 27.2], [-6.09, 6.1, 7.66], [-4.06, 8.13, 7.36], [-4.05, 8.13, 10.22], [-6.08, 6.1, 10.44], [-6.09, 6.09, 13.25], [-4.06, 8.12, 13.25], [-4.06, 8.12, 16.12], [-6.09, 6.09, 16.12], [-2.03, 10.15, 18.99], [-4.06, 8.12, 18.99], [-4.06, 8.12, 21.86], [-2.03, 10.15, 21.86], [-1.99, 10.1, 24.95], [-4.17, 8.23, 24.83], [-3.98, 8.2, 27.65], [-6.08, 6.22, 28.28], [2.03, 2.05, 7.66], [-0.0, 0.02, 7.36], [0.01, 0.01, 10.22], [2.04, 2.04, 10.44], [2.03, 2.03, 13.25], [0.0, 0.0, 13.25], [0.0, 0.0, 16.12], [2.03, 2.03, 16.12], [2.03, 2.03, 18.99], [0.0, 0.0, 18.99], [0.0, 0.0, 21.86], [2.03, 2.03, 21.86], [2.0, 2.05, 24.91], [-7.99, 7.99, 24.83], [0.08, 0.08, 27.66], [-5.97, 10.15, 28.3], [-2.03, 2.05, 7.66], [-0.0, 4.08, 7.36], [0.01, 4.07, 10.22], [-2.02, 2.04, 10.44], [-2.03, 2.03, 13.25], [0.0, 4.06, 13.25], [-0.0, 4.06, 16.12], [-2.03, 2.03, 16.12], [2.03, 6.09, 18.99], [-0.0, 4.06, 18.99], [-0.0, 4.06, 21.86], [2.03, 6.09, 21.86], [-2.0, 2.08, 24.55], [0.13, 4.0, 24.73], [-0.07, 4.22, 27.79], [-1.92, 2.0, 27.2], [-7.04, 7.18, 48.64], [-0.24, 0.38, 48.62], [-5.72, 5.86, 48.63], [0.23, 1.94, 47.83], [-4.15, 6.32, 47.83], [-0.95, 5.15, 47.02], [0.4, 3.8, 47.14], [-2.3, 6.5, 47.14], [-6.02, 8.19, 46.15], [0.76, 1.41, 46.15], [-4.69, 6.86, 46.15], [-0.97, 1.11, 45.41], [-4.99, 5.13, 45.41], [-1.96, 4.14, 44.61], [-0.64, 2.81, 44.6], [-3.29, 5.46, 44.6], [-7.03, 7.18, 43.78], [-0.26, 0.41, 43.77], [-5.69, 5.83, 43.77], [0.07, 2.1, 42.96], [-3.99, 6.16, 42.96], [-0.95, 5.15, 42.15], [0.39, 3.82, 42.15], [-2.29, 6.48, 42.15], [-6.02, 8.19, 41.34], [0.76, 1.41, 41.34], [-4.68, 6.86, 41.34], [-0.95, 1.09, 40.52], [-5.01, 5.15, 40.53], [-1.96, 4.14, 39.71], [-0.62, 2.8, 39.71], [-3.3, 5.47, 39.71], [-7.04, 7.18, 38.9], [-0.26, 0.39, 38.9], [-5.7, 5.85, 38.9], [0.07, 2.1, 38.09], [-3.99, 6.16, 38.09], [-0.95, 5.15, 37.28], [0.39, 3.82, 37.28], [-2.29, 6.48, 37.28], [-6.02, 8.19, 36.47], [0.76, 1.41, 36.47], [-4.68, 6.86, 36.47], [-0.95, 1.09, 35.65], [-5.01, 5.15, 35.65], [-1.96, 4.14, 34.84], [-0.62, 2.79, 34.84], [-3.31, 5.47, 34.84], [-7.04, 7.18, 34.0], [-0.25, 0.39, 34.01], [-5.71, 5.85, 34.01], [0.08, 2.09, 33.21], [-4.01, 6.18, 33.21], [-0.94, 5.14, 32.45], [0.4, 3.8, 32.44], [-2.27, 6.47, 32.47], [-6.02, 8.19, 31.57], [0.74, 1.41, 31.49], [-4.67, 6.86, 31.49], [-1.1, 1.24, 30.8], [-4.92, 5.06, 30.77], [-1.97, 4.13, 30.0], [-0.64, 2.82, 30.02], [-3.29, 5.44, 30.02], [-5.01, 9.21, 48.64], [1.79, 2.41, 48.62], [-3.69, 7.89, 48.63], [2.25, 3.97, 47.83], [-2.12, 8.35, 47.83], [-2.98, 3.12, 47.02], [-1.63, 1.77, 47.14], [-4.33, 4.47, 47.14], [-3.99, 10.22, 46.15], [2.79, 3.44, 46.15], [-2.66, 8.89, 46.15], [1.06, 3.14, 45.41], [-2.96, 7.16, 45.41], [0.07, 6.17, 44.61], [1.39, 4.84, 44.6], [-1.26, 7.49, 44.6], [-5.01, 9.21, 43.78], [1.76, 2.43, 43.77], [-3.66, 7.86, 43.77], [2.1, 4.13, 42.96], [-1.96, 8.19, 42.96], [-2.98, 3.12, 42.15], [-1.64, 1.79, 42.15], [-4.32, 4.45, 42.15], [-3.99, 10.22, 41.34], [2.79, 3.44, 41.34], [-2.65, 8.89, 41.34], [1.08, 3.12, 40.52], [-2.98, 7.18, 40.53], [0.07, 6.16, 39.71], [1.41, 4.83, 39.71], [-1.27, 7.49, 39.71], [-5.01, 9.21, 38.9], [1.77, 2.42, 38.9], [-3.67, 7.88, 38.9], [2.1, 4.13, 38.09], [-1.96, 8.19, 38.09], [-2.98, 3.12, 37.28], [-1.64, 1.79, 37.28], [-4.32, 4.45, 37.28], [-3.99, 10.22, 36.47], [2.79, 3.44, 36.47], [-2.65, 8.89, 36.47], [1.08, 3.12, 35.65], [-2.98, 7.18, 35.65], [0.07, 6.16, 34.84], [1.41, 4.82, 34.84], [-1.28, 7.51, 34.84], [-5.0, 9.21, 34.0], [1.78, 2.42, 34.02], [-3.68, 7.88, 34.01], [2.11, 4.12, 33.21], [-1.98, 8.21, 33.21], [-2.99, 3.13, 32.45], [-1.65, 1.8, 32.47], [-4.33, 4.46, 32.44], [-3.99, 10.22, 31.57], [2.79, 3.46, 31.49], [-2.66, 8.86, 31.49], [1.0, 3.2, 30.76], [-2.83, 7.03, 30.81], [0.07, 6.16, 30.0], [1.38, 4.83, 30.02], [-1.25, 7.49, 30.02]], "relaxed_positions_A": [[-2.03, 6.1, 7.66], [-4.06, 4.08, 7.36], [-4.05, 4.07, 10.22], [-2.02, 6.1, 10.44], [-2.03, 6.09, 13.25], [-4.06, 4.06, 13.25], [0.0, 8.12, 16.12], [-2.03, 6.09, 16.12], [-2.03, 6.09, 18.99], [0.0, 8.12, 18.99], [0.0, 8.12, 21.86], [-2.03, 6.09, 21.86], [-1.98, 6.09, 24.56], [-4.11, 4.16, 24.73], [-3.87, 3.96, 27.79], [-2.07, 6.21, 27.21], [-6.09, 6.1, 7.66], [-4.06, 8.13, 7.36], [-4.05, 8.13, 10.22], [-6.08, 6.1, 10.44], [-6.09, 6.09, 13.25], [-4.06, 8.12, 13.25], [-4.06, 8.12, 16.12], [-6.09, 6.09, 16.12], [-2.03, 10.15, 18.99], [-4.06, 8.12, 18.99], [-4.06, 8.12, 21.86], [-2.03, 10.15, 21.86], [-1.99, 10.11, 24.91], [-4.16, 8.24, 24.82], [-3.99, 8.2, 27.63], [-6.09, 6.21, 28.25], [2.03, 2.05, 7.66], [-0.0, 0.02, 7.36], [0.01, 0.01, 10.22], [2.04, 2.04, 10.44], [2.03, 2.03, 13.25], [0.0, 0.0, 13.25], [0.0, 0.0, 16.12], [2.03, 2.03, 16.12], [2.03, 2.03, 18.99], [0.0, 0.0, 18.99], [0.0, 0.0, 21.86], [2.03, 2.03, 21.86], [2.01, 2.06, 24.89], [-7.99, 8.0, 24.82], [0.08, 0.06, 27.63], [-5.96, 10.14, 28.27], [-2.03, 2.05, 7.66], [-0.0, 4.08, 7.36], [0.01, 4.07, 10.22], [-2.02, 2.04, 10.44], [-2.03, 2.03, 13.25], [0.0, 4.06, 13.25], [0.0, 4.06, 16.12], [-2.03, 2.03, 16.12], [2.03, 6.09, 18.99], [0.0, 4.06, 18.99], [0.0, 4.06, 21.86], [2.03, 6.09, 21.86], [-2.01, 2.07, 24.56], [0.12, 4.0, 24.73], [-0.09, 4.25, 27.79], [-1.9, 1.99, 27.21], [-7.04, 7.18, 48.63], [-0.24, 0.38, 48.62], [-5.72, 5.85, 48.62], [0.22, 1.94, 47.83], [-4.16, 6.32, 47.83], [-0.95, 5.15, 47.02], [0.4, 3.8, 47.13], [-2.3, 6.5, 47.13], [-6.02, 8.19, 46.15], [0.76, 1.41, 46.15], [-4.69, 6.86, 46.15], [-0.97, 1.11, 45.4], [-4.99, 5.13, 45.4], [-1.96, 4.13, 44.61], [-0.64, 2.81, 44.6], [-3.29, 5.46, 44.6], [-7.04, 7.18, 43.77], [-0.27, 0.4, 43.77], [-5.69, 5.83, 43.77], [0.06, 2.1, 42.96], [-3.99, 6.16, 42.96], [-0.95, 5.15, 42.14], [0.39, 3.82, 42.14], [-2.29, 6.48, 42.14], [-6.02, 8.19, 41.33], [0.76, 1.4, 41.33], [-4.68, 6.86, 41.33], [-0.95, 1.09, 40.52], [-5.01, 5.15, 40.52], [-1.96, 4.13, 39.71], [-0.63, 2.8, 39.71], [-3.3, 5.46, 39.71], [-7.04, 7.18, 38.9], [-0.26, 0.39, 38.9], [-5.7, 5.85, 38.9], [0.06, 2.1, 38.08], [-3.99, 6.16, 38.08], [-0.95, 5.15, 37.27], [0.39, 3.82, 37.27], [-2.29, 6.48, 37.27], [-6.02, 8.19, 36.46], [0.76, 1.4, 36.46], [-4.68, 6.86, 36.46], [-0.95, 1.09, 35.65], [-5.01, 5.15, 35.65], [-1.96, 4.13, 34.84], [-0.62, 2.79, 34.84], [-3.31, 5.47, 34.84], [-7.04, 7.18, 34.0], [-0.25, 0.39, 34.01], [-5.71, 5.85, 34.01], [0.08, 2.09, 33.21], [-4.01, 6.18, 33.21], [-0.94, 5.13, 32.47], [0.4, 3.8, 32.44], [-2.27, 6.47, 32.46], [-6.02, 8.19, 31.58], [0.74, 1.41, 31.5], [-4.67, 6.85, 31.5], [-1.1, 1.24, 30.81], [-4.92, 5.06, 30.77], [-1.97, 4.13, 30.0], [-0.64, 2.82, 30.02], [-3.29, 5.44, 30.03], [-5.01, 9.21, 48.63], [1.79, 2.41, 48.62], [-3.69, 7.88, 48.62], [2.25, 3.97, 47.83], [-2.13, 8.35, 47.83], [-2.98, 3.12, 47.02], [-1.63, 1.77, 47.13], [-4.33, 4.47, 47.13], [-3.99, 10.22, 46.15], [2.79, 3.44, 46.15], [-2.66, 8.89, 46.15], [1.06, 3.14, 45.4], [-2.96, 7.16, 45.4], [0.07, 6.16, 44.61], [1.39, 4.84, 44.6], [-1.26, 7.49, 44.6], [-5.01, 9.21, 43.77], [1.76, 2.43, 43.77], [-3.66, 7.86, 43.77], [2.09, 4.13, 42.96], [-1.96, 8.19, 42.96], [-2.98, 3.12, 42.14], [-1.64, 1.79, 42.14], [-4.32, 4.45, 42.14], [-3.99, 10.22, 41.33], [2.79, 3.43, 41.33], [-2.66, 8.89, 41.33], [1.08, 3.12, 40.52], [-2.98, 7.18, 40.52], [0.07, 6.16, 39.71], [1.4, 4.83, 39.71], [-1.27, 7.49, 39.71], [-5.01, 9.21, 38.9], [1.77, 2.42, 38.9], [-3.67, 7.88, 38.9], [2.09, 4.13, 38.08], [-1.96, 8.19, 38.08], [-2.98, 3.12, 37.27], [-1.64, 1.79, 37.27], [-4.32, 4.45, 37.27], [-3.99, 10.22, 36.46], [2.79, 3.43, 36.46], [-2.66, 8.89, 36.46], [1.08, 3.12, 35.65], [-2.98, 7.18, 35.65], [0.07, 6.16, 34.84], [1.41, 4.82, 34.84], [-1.28, 7.5, 34.84], [-5.01, 9.2, 34.0], [1.78, 2.41, 34.01], [-3.68, 7.87, 34.01], [2.11, 4.11, 33.21], [-1.98, 8.21, 33.21], [-2.99, 3.13, 32.47], [-1.66, 1.79, 32.46], [-4.32, 4.46, 32.44], [-3.99, 10.22, 31.58], [2.79, 3.46, 31.5], [-2.66, 8.86, 31.5], [0.99, 3.21, 30.77], [-2.83, 7.02, 30.81], [0.06, 6.16, 30.0], [1.37, 4.83, 30.03], [-1.25, 7.49, 30.02]], "largest_force_eV_per_A": 0.012}, "run_times": ["structure search with the learned potential PET-MAD and D3 (192 atoms): 309 s on 16 vCPUs (AMD EPYC).", "r²SCAN+rVV10 potentials and edges of a bulk crystal in our DFT code, 2 runs (2 to 8 atoms): 5 to 6 s each on 16 vCPUs (AMD EPYC, Intel Xeon).", "HSE06 band edges of a bulk crystal in our DFT code, 2 runs (2 to 8 atoms): 5 to 10 s each on 16 vCPUs (AMD EPYC, Intel Xeon).", "r²SCAN+rVV10 relaxation of a slab in our DFT code, 3 runs (64 to 192 atoms): 117 to 479 s each on 16 vCPUs (Intel Xeon).", "r²SCAN+rVV10 single point of a slab in our DFT code, 3 runs (64 to 192 atoms): 57 to 222 s each on 16 vCPUs (AMD EPYC, Intel Xeon)."]}